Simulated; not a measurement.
{"formula": "Ra2PoO5", "space_group": "C2/c", "property": "Bader charges", "method": {"name": "r²SCAN, with Bader's analysis of the density", "program": "our DFT code", "known_error": "In our tests on over 100 crystals, our DFT code's and VASP's mean charges of an element differed by 0.01 e in the median, and by about 0.3 e at most, in perchlorates, where our DFT code's match a calculation with all the electrons."}, "notes": ["A Bader charge is not an oxidation state: in a salt it's usually smaller, and in an alloy it also counts how the atoms share the space.", "Our own script averages the atoms' charges, and gives any maximum of the density on a bond between two like atoms of a non-metal or metalloid to those atoms.", "The values leave out spin–orbit coupling.", "The remaining notes are on the crystal's structure and ground state.", "Nearly all the compounds of Po and Ra from which the hull is built are copies of like elements' compounds, so a missing competing phase is likelier than usual."], "caution": "The crystal's structure or ground state is in some doubt; see the notes after the results.", "values": {"mean_charges_e": {"Ra": 1.64, "Po": 2.94, "O": -1.24}, "mean_basin_volumes_Å3": {"Ra": 27.5, "Po": 12.3, "O": 15.4}}, "structure": {"cell": {"a": 13.576, "b": 6.354, "c": 8.034, "beta": 123.58}, "sites": [["Ra", "8f", 0.1627, 0.4953, 0.4823], ["Po", "4a", 0, 0, 0], ["O", "4e", 0, 0.8665, 0.25], ["O", "8f", 0.0551, 0.286, 0.127], ["O", "8f", 0.1701, 0.0974, 0.6273]], "relaxed_in": "r²SCAN", "starting_structure": "a guess, made by putting other elements into another crystal's structure, with its cell estimated from like compounds, by learned potentials and a fit to DFT's volumes"}, "ground_state": {"method": "r²SCAN", "program": "our DFT code", "energy_above_hull_meV_per_atom": 15, "magnetic_order": "none"}, "notes_on_the_results": {"notes": ["The remaining notes are on the crystal's structure and ground state.", "Spin–orbit coupling narrows the gap in r²SCAN little, if at all. In our tests on such compounds of Pb, Bi or Po, that gap was typically 20 to 30% narrower than HSE06's, which may itself be too wide."]}, "run_times": {"this_property": ["Our DFT code, r²SCAN single point with Bader charges (16 atoms, 144 k-points): 25 s on 16 vCPUs (Intel Xeon)."]}}